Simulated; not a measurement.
{"formula": "ZrV5Mo6", "space_group": "Immm", "property": "plasma frequency and Fermi velocity", "method": {"name": "r²SCAN", "program": "The DFT code and BoltzTraP2 26.3.1", "known_error": "In our tests on 28 metals, its plasma frequencies missed the measured ones by 13% in the median and were mostly too high, most of all in the magnets Fe and FeSn, at 1.7 and 2.6 times the measured."}, "notes": ["BoltzTraP2 interpolated the bands from 4063 irreducible k-points. The sums over the Fermi surface are at 300 K, without spin–orbit coupling. The plasma frequency is Drude's, unscreened. All electrons are taken to have one mean free path λ, which isn't calculated. Correlations that make electrons heavier are left out."], "structure": {"cell": {"a": 4.393, "b": 6.217, "c": 13.128}, "sites": [["Zr", "2a", 0, 0, 0], ["V", "2d", 0.5, 0, 0.5], ["V", "4i", 0, 0, 0.333], ["V", "4j", 0.5, 0, 0.1703], ["Mo", "4h", 0, 0.2388, 0.5], ["Mo", "8l", 0, 0.2556, 0.1712]], "relaxed_in": "r²SCAN", "starting_structure": "a guess, made by putting other elements into a known structure and scaling its cell"}, "values": {"plasma_frequency_eV": 6.42, "rms_fermi_velocity_1e5_m_per_s": 5.55, "resistivity_times_mean_free_path_1e-16_ohm_m2": 7.19, "lowest_plasma_frequency_eV": 5.34, "highest_plasma_frequency_eV": 7.41, "resistivity_times_mean_free_path_along_best_axis_1e-16_ohm_m2": 5.6, "resistivity_times_mean_free_path_along_worst_axis_1e-16_ohm_m2": 9.68}, "ground_state": {"method": "r²SCAN", "program": "dft", "energy_above_hull_meV_per_atom": 91, "magnetic_order": "none"}, "notes_on_the_results": {"notes": ["The plasma frequency is 7.41 eV along b, 6.33 along c and 5.34 along a, with a root mean square of 6.42. On their own k-mesh, these sums have 0.77 states per eV and atom at the Fermi level.", "The resistivity times λ is 5.60 × 10⁻¹⁶ Ω m² along b, 7.38 along c and 9.68 along a, with a harmonic mean of 7.19."]}, "run_times": {"this_property": ["r²SCAN single point with band energies, 13 runs (12 atoms, 243 k-points): from 8 s (bands at 77 k-points) to 34 s (bands at 1,016 k-points) on 16 vCPUs, summing to 4.7 min.", "BoltzTraP2, band interpolation and Boltzmann transport, 4 runs (12 atoms, 14 bands): from 7 s (77 irreducible k-points) to 17 s (1,331 irreducible k-points) on 4 vCPUs (AMD EPYC), summing to 42 s.", "BoltzTraP2, band interpolation and Boltzmann transport (12 atoms, 14 bands, 4,063 irreducible k-points): 70 s on 32 vCPUs (AMD EPYC).", "Together these used 1.9 vCPU-hours."]}}